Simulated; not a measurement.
{"series": "Core-level shifts of the host's atoms around an interstitial guest in hafnon, HfSiO₄", "what_changes": "the guest and the charge, and with them at times the shape or the kind of site", "about": "These values are gathered from the members' own records, and the series may have further members that aren't given here. A pair of members is compared in the methods that have both. The methods disagree on it if two put it in opposite orders, each by more than any stated margin, and it's otherwise too close to tell if one is within that margin. Signs are counted likewise. A percentage is null where the mean size is within the margin. Agreement between methods doesn't show that they're right.", "quantities": [{"quantity": "the O 1s shift of any O that is bonded to H, or else of the defect's own O, or else of the one whose bonds it changes most, or if our count of bonds finds none, of the one within 5.5 Å that has the largest initial-state shift, against its own site in the perfect crystal (or, if it's on none, the mean of the sites), in eV", "methods_and_checks": ["Each is a ΔSCF shift in VASP, with a whole core hole, on r²SCAN's structure in a cell of 180 sites, and is positive for a higher binding energy. A small v is a vacancy. This method missed its lab check: r²SCAN's shifts of hosts' atoms were a mean 56% off those measured for the same bonds at surfaces, at interfaces and in films, mostly too large at charged defects and too small at neutral ones, and its shifts of guests were 89% off. That of Si–H in silicon had the wrong sign, and no metal's line was checked."], "members": [{"member": "H_i(+1)", "note": "The O is on or near a site of its own, 1.0 Å from the nearest part of the defect, and has 1 H at 1.00 Å, 1 Si at 1.71 Å and 2 Hf at 2.29 to 2.48 Å.", "r²SCAN": 2.81, "HSE06": 2.83, "PBEsol": 2.63}, {"member": "H_i(-1)", "note": "The O is on or near a site of its own, 3.3 Å from the nearest part of the defect, and has 1 Si at 1.72 Å and 2 Hf at 2.12 to 2.25 Å. It was chosen for its initial-state shift.", "r²SCAN": -0.95, "HSE06": -0.96, "PBEsol": -0.9}], "agreement": {"margin": 0.1, "all methods": {"on_each_member's_sign": {"agree": 2, "disagree": 0}, "on_each_pair's_order": {"agree": 1, "disagree": 0}}, "HSE06 against r²SCAN": {"on_each_member's_sign": {"agree": 2, "disagree": 0}, "on_each_pair's_order": {"agree": 1, "disagree": 0}, "mean_difference": 0.005, "mean_absolute_difference_as_percent_of_the_mean_size": 0.8, "mean_absolute_difference_in_changes_between_members_as_percent_of_their_mean_size": 0.8}, "PBEsol against r²SCAN": {"on_each_member's_sign": {"agree": 2, "disagree": 0}, "on_each_pair's_order": {"agree": 1, "disagree": 0}, "mean_difference": -0.065, "mean_absolute_difference_as_percent_of_the_mean_size": 6.1, "mean_absolute_difference_in_changes_between_members_as_percent_of_their_mean_size": 6.1}}}, {"quantity": "the Si 2p shift of the defect's own Si, or else of the one whose bonds it changes most, or if our count of bonds finds none, of the one within 5.5 Å that has the largest initial-state shift, against its own site in the perfect crystal (or, if it's on none, the mean of the sites), in eV", "methods_and_checks": ["Each is a ΔSCF shift in VASP, with a whole core hole, on r²SCAN's structure in a cell of 180 sites, and is positive for a higher binding energy. A small v is a vacancy. This method missed its lab check: r²SCAN's shifts of hosts' atoms were a mean 56% off those measured for the same bonds at surfaces, at interfaces and in films, mostly too large at charged defects and too small at neutral ones, and its shifts of guests were 89% off. That of Si–H in silicon had the wrong sign, and no metal's line was checked. In our tests on a few gas molecules, the frozen core of this PAW file for Si made Si 2p shifts about 10% larger than all-electron ΔSCF's in PySCF with bonds to F or Cl, and about 20% with bonds to O."], "members": [{"member": "H_i(+1)", "note": "The Si is on or near a site of its own, 2.2 Å from the nearest part of the defect, and has 4 O at 1.60 to 1.71 Å. It was chosen for its initial-state shift.", "r²SCAN": 0.89, "HSE06": 0.91, "PBEsol": 0.85}, {"member": "H_i(-1)", "note": "The Si is on or near a site of its own, 1.6 Å from the nearest part of the defect, and has 1 H at 1.60 Å and 4 O at 1.66 to 1.72 Å.", "r²SCAN": -0.67, "HSE06": -0.66, "PBEsol": -0.67}], "agreement": {"margin": 0.1, "all methods": {"on_each_member's_sign": {"agree": 2, "disagree": 0}, "on_each_pair's_order": {"agree": 1, "disagree": 0}}, "HSE06 against r²SCAN": {"on_each_member's_sign": {"agree": 2, "disagree": 0}, "on_each_pair's_order": {"agree": 1, "disagree": 0}, "mean_difference": 0.015, "mean_absolute_difference_as_percent_of_the_mean_size": 1.9, "mean_absolute_difference_in_changes_between_members_as_percent_of_their_mean_size": 0.6}, "PBEsol against r²SCAN": {"on_each_member's_sign": {"agree": 2, "disagree": 0}, "on_each_pair's_order": {"agree": 1, "disagree": 0}, "mean_difference": -0.02, "mean_absolute_difference_as_percent_of_the_mean_size": 2.6, "mean_absolute_difference_in_changes_between_members_as_percent_of_their_mean_size": 2.6}}}, {"quantity": "the Hf 4f shift of the defect's own Hf, or else of the one whose bonds it changes most, or if our count of bonds finds none, of the one within 5.5 Å that has the largest initial-state shift, against its own site in the perfect crystal (or, if it's on none, the mean of the sites), in eV", "methods_and_checks": ["Each is a ΔSCF shift in VASP, with a whole core hole, on r²SCAN's structure in a cell of 180 sites, and is positive for a higher binding energy. A small v is a vacancy. This method missed its lab check: r²SCAN's shifts of hosts' atoms were a mean 56% off those measured for the same bonds at surfaces, at interfaces and in films, mostly too large at charged defects and too small at neutral ones, and its shifts of guests were 89% off. That of Si–H in silicon had the wrong sign, and no metal's line was checked. In our tests on a few gas molecules, this PAW file for Hf, with its frozen core, made Hf 4f shifts from the HfO₂ molecule's line about 0.3 eV (19%) larger than all-electron ΔSCF's in PySCF."], "members": [{"member": "H_i(+1)", "note": "The Hf is on or near a site of its own, 2.5 Å from the nearest part of the defect, and has 8 O at 2.04 to 2.29 Å and 1 H at 2.53 Å. It was chosen for its initial-state shift.", "r²SCAN": 0.47, "HSE06": 0.48, "PBEsol": 0.45}, {"member": "H_i(-1)", "note": "The Hf is on or near a site of its own, 4.1 Å from the nearest part of the defect, and has 8 O at 2.11 to 2.28 Å. It was chosen for its initial-state shift.", "r²SCAN": -0.55, "HSE06": -0.56, "PBEsol": -0.53}], "agreement": {"margin": 0.1, "all methods": {"on_each_member's_sign": {"agree": 2, "disagree": 0}, "on_each_pair's_order": {"agree": 1, "disagree": 0}}, "HSE06 against r²SCAN": {"on_each_member's_sign": {"agree": 2, "disagree": 0}, "on_each_pair's_order": {"agree": 1, "disagree": 0}, "mean_difference": 0.0, "mean_absolute_difference_as_percent_of_the_mean_size": 2.0, "mean_absolute_difference_in_changes_between_members_as_percent_of_their_mean_size": 2.0}, "PBEsol against r²SCAN": {"on_each_member's_sign": {"agree": 2, "disagree": 0}, "on_each_pair's_order": {"agree": 1, "disagree": 0}, "mean_difference": 0.0, "mean_absolute_difference_as_percent_of_the_mean_size": 3.9, "mean_absolute_difference_in_changes_between_members_as_percent_of_their_mean_size": 3.9}}}]}